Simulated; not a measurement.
{"series": "Reactions at a model of an amino group (silicon nitride, as Si(NH2)4), at its Si–NH2: exchange", "what_changes": "the molecule", "about": "These values are gathered from the members' own records, and the series may have further members that aren't given here. A pair of members is compared in the methods that have both. The methods disagree on it if two put it in opposite orders, each by more than any stated margin, and it's otherwise too close to tell if one is within that margin. Signs are counted likewise. A percentage is null where the mean size is within the margin. Agreement between methods doesn't show that they're right.", "quantities": [{"quantity": "the reaction's enthalpy at 298 K, in kJ/mol", "methods_and_checks": ["Single points in def2-TZVPD in PySCF, on ωB97X-D3(BJ) structures (or in a few cases ωB97X-V's) that the learned potential OrbMol-v2 proposed, with harmonic thermal terms. Each is one reaction of free molecules in the gas, which was listed by rule, and the pair may react faster in another way. Against measurements on small molecules, ωB97M-V missed three of our five marks. Its reaction enthalpies are off by 7 kJ/mol on average (8%) in 27 cases with no transition metal, which passed, and by 20 (24%) in 14 with one, which missed. Its 16 rates of abstraction are off threefold on average, which passed. Its 12 other rates are off twentyfold, and their changes between like cases by 106%, which missed. The worst are its only two of transition metals: Ti(NMe2)4 with NH3 is ten million times too slow, for no known reason, and Fe(CO)4 with H2, which changes spin, 20,000 times too fast. Its 20 activation energies are off by 7 kJ/mol (42%), which missed. In that order CCSD(T), which lacks that Ti case, is off by 6%, 16%, elevenfold, eightfold and 21%. Four more cases have no calculated rate. Nearly all the rates are of silanes and germanes, and none is of Mo, W, Ru, Rh or Ir, nor of an exchange between centres, a silylation, an addition to an oxo or a transfer of O. The second reactant is a small molecule that stands for one site of a surface, and its other groups only cap the bonds that would go on into the solid. It's free in the gas, so it lacks the solid's stiffness, crowding and neighbouring sites, and a cap that bends round and binds can set a value or a trend. Each molecule is taken as a monomer, though some dimerise, as many of Al's do. No site's model was checked against a measurement on a surface. So a small difference between two sites may be chance."], "members": [{"member": "Al(CH3)3 + Si(NH2)4 → Al(CH3)2(NH2) + Si(CH3)(NH2)3", "ωB97M-V": -29.6, "PW6B95-D3(BJ)": -29.7, "PBE0-D3(BJ)": -29.5, "r²SCAN-D4": -30.9}, {"member": "Al(CH3CH(CH3)O)(CH3)2 + Si(NH2)4 → Al(CH3)2(NH2) + Si(NH2)3(OCH(CH3)2)", "note": "The pair has a bound form at -117 kJ/mol in ωB97M-V, far under both the free reactants and the products. Unless only a cap holds that, the molecule may stay on the site instead, or react in another way. Its own record has other doubts.", "ωB97M-V": -4.4, "PW6B95-D3(BJ)": -3.8, "PBE0-D3(BJ)": -3.2, "r²SCAN-D4": -3.9}, {"member": "Al(CH3CH(CH3)O)(CH3)2 + Si(NH2)4 → Al(CH3CH(CH3)O)(CH3)(NH2) + Si(CH3)(NH2)3", "note": "The pair has a bound form at -130 kJ/mol in ωB97M-V, far under both the free reactants and the products. Unless only a cap holds that, the molecule may stay on the site instead, or react in another way.", "ωB97M-V": -19.5, "PW6B95-D3(BJ)": -20.7, "PBE0-D3(BJ)": -20.0, "r²SCAN-D4": -20.8}, {"member": "C6H5NH2 + Si(NH2)4 → NH3 + Si(NH2)3(NHC6H5)", "ωB97M-V": -3.6, "PW6B95-D3(BJ)": -4.2, "PBE0-D3(BJ)": -5.0, "r²SCAN-D4": -3.6}, {"member": "CH3C(O)OH + Si(NH2)4 → NH3 + Si(NH2)3(OC(O)(CH3))", "note": "Its own record has doubts.", "ωB97M-V": -46.1, "PW6B95-D3(BJ)": -46.3, "PBE0-D3(BJ)": -42.3, "r²SCAN-D4": -46.6}, {"member": "CH3CH2OH + Si(NH2)4 → NH3 + Si(NH2)3(OCH2CH3)", "ωB97M-V": -48.2, "PW6B95-D3(BJ)": -48.4, "PBE0-D3(BJ)": -45.2, "r²SCAN-D4": -49.3}, {"member": "CH3CH2SH + Si(NH2)4 → NH3 + Si(NH2)3(SCH2CH3)", "note": "Its own record has doubts.", "ωB97M-V": 9.4, "PW6B95-D3(BJ)": 4.5, "PBE0-D3(BJ)": 1.7, "r²SCAN-D4": 5.7}, {"member": "CoCp(CO)2 + Si(NH2)4 → Co(NH2)(CO)2 + Si(NH2)3(cyclo[CHCHCHCHCH]) (Cp is cyclopentadienyl, C5H5) (Co(NH2)(CO)2 as a triplet)", "note": "Its own record has doubts.", "ωB97M-V": 213.7, "PW6B95-D3(BJ)": 222.8, "PBE0-D3(BJ)": 212.8, "r²SCAN-D4": 255.9}, {"member": "CoCp2 + Si(NH2)4 → Co(NH2)Cp + Si(NH2)3(cyclo[CHCHCHCHCH]) (Cp is cyclopentadienyl, C5H5) (Co(NH2)Cp as a quartet)", "note": "Its own record has doubts.", "ωB97M-V": 169.2, "PW6B95-D3(BJ)": 180.7, "PBE0-D3(BJ)": 161.0, "r²SCAN-D4": 206.9}, {"member": "H2O + Si(NH2)4 → NH3 + Si(OH)(NH2)3", "ωB97M-V": -44.4, "PW6B95-D3(BJ)": -45.6, "PBE0-D3(BJ)": -42.1, "r²SCAN-D4": -46.7}, {"member": "HCl + Si(NH2)4 → NH3 + SiCl(NH2)3", "note": "Its own record has doubts.", "ωB97M-V": -41.0, "PW6B95-D3(BJ)": -43.7, "PBE0-D3(BJ)": -44.3, "r²SCAN-D4": -43.3}, {"member": "HF + Si(NH2)4 → NH3 + SiF(NH2)3", "note": "Its own record has doubts.", "ωB97M-V": -93.0, "PW6B95-D3(BJ)": -95.3, "PBE0-D3(BJ)": -89.2, "r²SCAN-D4": -97.3}, {"member": "HN(CH3)2 + Si(NH2)4 → NH3 + Si(NH2)3(N(CH3)2)", "note": "Its own record has doubts.", "ωB97M-V": 1.8, "PW6B95-D3(BJ)": 2.0, "PBE0-D3(BJ)": 1.6, "r²SCAN-D4": 3.0}, {"member": "Hf(CH3)2Cp2 + Si(NH2)4 → Hf(CH3)(NH2)Cp2 + Si(CH3)(NH2)3 (Cp is cyclopentadienyl, C5H5)", "ωB97M-V": -32.9, "PW6B95-D3(BJ)": -35.2, "PBE0-D3(BJ)": -35.7, "r²SCAN-D4": -37.0}, {"member": "Hf(CH3)2Cp2 + Si(NH2)4 → Hf(CH3)2(NH2)Cp + Si(NH2)3(cyclo[CHCHCHCHCH]) (Cp is cyclopentadienyl, C5H5)", "note": "Its own record has doubts.", "ωB97M-V": 140.6, "PW6B95-D3(BJ)": 150.7, "PBE0-D3(BJ)": 134.1, "r²SCAN-D4": 131.1}, {"member": "Hf(CH3O)(MeCp)2(CH3) + Si(NH2)4 → Hf(CH3O)(MeCp)(CH3)(NH2) + Si(NH2)3(cyclo[C(CH3)CHCHCHCH]) (MeCp is methylcyclopentadienyl, C6H7)", "ωB97M-V": 138.1, "PW6B95-D3(BJ)": 149.4, "PBE0-D3(BJ)": 130.9, "r²SCAN-D4": 129.8}, {"member": "Hf(CH3O)(MeCp)2(CH3) + Si(NH2)4 → Hf(CH3O)(MeCp)2(NH2) + Si(CH3)(NH2)3 (MeCp is methylcyclopentadienyl, C6H7)", "note": "Its own record has doubts.", "ωB97M-V": -17.5, "PW6B95-D3(BJ)": -17.3, "PBE0-D3(BJ)": -18.8, "r²SCAN-D4": -21.5}, {"member": "Hf(CH3O)(MeCp)2(CH3) + Si(NH2)4 → Hf(MeCp)2(CH3)(NH2) + Si(NH2)3(OCH3) (MeCp is methylcyclopentadienyl, C6H7)", "ωB97M-V": 17.1, "PW6B95-D3(BJ)": 19.3, "PBE0-D3(BJ)": 18.2, "r²SCAN-D4": 18.2}, {"member": "Hf(CH3O)3Cp + Si(NH2)4 → Hf(CH3O)2(NH2)Cp + Si(NH2)3(OCH3) (Cp is cyclopentadienyl, C5H5)", "note": "Its own record has doubts.", "ωB97M-V": 22.0, "PW6B95-D3(BJ)": 24.5, "PBE0-D3(BJ)": 24.4, "r²SCAN-D4": 24.0}, {"member": "Hf(CH3O)3Cp + Si(NH2)4 → Hf(CH3O)3(NH2) + Si(NH2)3(cyclo[CHCHCHCHCH]) (Cp is cyclopentadienyl, C5H5)", "ωB97M-V": 129.4, "PW6B95-D3(BJ)": 135.2, "PBE0-D3(BJ)": 124.1, "r²SCAN-D4": 126.1}, {"member": "Hf(MeCp)2(CH3)2 + Si(NH2)4 → Hf(MeCp)(CH3)2(NH2) + Si(NH2)3(cyclo[C(CH3)CHCHCHCH]) (MeCp is methylcyclopentadienyl, C6H7)", "ωB97M-V": 155.1, "PW6B95-D3(BJ)": 166.5, "PBE0-D3(BJ)": 148.8, "r²SCAN-D4": 146.3}, {"member": "Hf(MeCp)2(CH3)2 + Si(NH2)4 → Hf(MeCp)2(CH3)(NH2) + Si(CH3)(NH2)3 (MeCp is methylcyclopentadienyl, C6H7)", "note": "Its own record has doubts.", "ωB97M-V": -31.7, "PW6B95-D3(BJ)": -33.3, "PBE0-D3(BJ)": -34.4, "r²SCAN-D4": -35.6}, {"member": "Hf(N(CH3)2)3Cp + Si(NH2)4 → Hf(N(CH3)2)2(NH2)Cp + Si(NH2)3(N(CH3)2) (Cp is cyclopentadienyl, C5H5)", "ωB97M-V": 0.8, "PW6B95-D3(BJ)": 3.8, "PBE0-D3(BJ)": 2.6, "r²SCAN-D4": 3.0}, {"member": "Hf(N(CH3)2)3Cp + Si(NH2)4 → Hf(N(CH3)2)3(NH2) + Si(NH2)3(cyclo[CHCHCHCHCH]) (Cp is cyclopentadienyl, C5H5)", "ωB97M-V": 136.4, "PW6B95-D3(BJ)": 143.4, "PBE0-D3(BJ)": 127.1, "r²SCAN-D4": 127.7}, {"member": "Hf(N(CH3)2)4 + Si(NH2)4 → Hf(N(CH3)2)3(NH2) + Si(NH2)3(N(CH3)2)", "ωB97M-V": 5.4, "PW6B95-D3(BJ)": 7.8, "PBE0-D3(BJ)": 7.9, "r²SCAN-D4": 7.8}, {"member": "HfCl4 + Si(NH2)4 → Hf(NH2)Cl3 + SiCl(NH2)3", "note": "The pair has a bound form at -162 kJ/mol in ωB97M-V, far under both the free reactants and the products. Unless only a cap holds that, the molecule may stay on the site instead, or react in another way. Its own record has other doubts.", "ωB97M-V": 33.0, "PW6B95-D3(BJ)": 35.3, "PBE0-D3(BJ)": 33.3, "r²SCAN-D4": 35.3}, {"member": "HfCp2Cl2 + Si(NH2)4 → Hf(NH2)Cp2Cl + SiCl(NH2)3 (Cp is cyclopentadienyl, C5H5)", "note": "Its own record has doubts.", "ωB97M-V": 53.2, "PW6B95-D3(BJ)": 54.7, "PBE0-D3(BJ)": 53.5, "r²SCAN-D4": 50.6}, {"member": "HfCp2Cl2 + Si(NH2)4 → Hf(NH2)CpCl2 + Si(NH2)3(cyclo[CHCHCHCHCH]) (Cp is cyclopentadienyl, C5H5)", "ωB97M-V": 120.6, "PW6B95-D3(BJ)": 130.4, "PBE0-D3(BJ)": 113.5, "r²SCAN-D4": 107.1}, {"member": "HfCpCl3 + Si(NH2)4 → Hf(NH2)Cl3 + Si(NH2)3(cyclo[CHCHCHCHCH]) (Cp is cyclopentadienyl, C5H5)", "ωB97M-V": 144.9, "PW6B95-D3(BJ)": 151.3, "PBE0-D3(BJ)": 139.1, "r²SCAN-D4": 134.0}, {"member": "HfCpCl3 + Si(NH2)4 → Hf(NH2)CpCl2 + SiCl(NH2)3 (Cp is cyclopentadienyl, C5H5)", "note": "The pair has a bound form at -131 kJ/mol in ωB97M-V, far under both the free reactants and the products. Unless only a cap holds that, the molecule may stay on the site instead, or react in another way. Its own record has other doubts.", "ωB97M-V": 42.2, "PW6B95-D3(BJ)": 44.1, "PBE0-D3(BJ)": 42.5, "r²SCAN-D4": 42.1}, {"member": "HfI4 + Si(NH2)4 → Hf(NH2)I3 + SiI(NH2)3", "note": "The pair has a bound form at -169 kJ/mol in ωB97M-V, far under both the free reactants and the products. Unless only a cap holds that, the molecule may stay on the site instead, or react in another way. Its own record has other doubts.", "ωB97M-V": 34.0, "PW6B95-D3(BJ)": 42.9, "PBE0-D3(BJ)": 36.9, "r²SCAN-D4": 37.4}, {"member": "Mo(MeCp)(CO)2(NO) + Si(NH2)4 → Mo(NH2)(CO)2(NO) + Si(NH2)3(cyclo[C(CH3)CHCHCHCH]) (MeCp is methylcyclopentadienyl, C6H7)", "ωB97M-V": 275.3, "PW6B95-D3(BJ)": 274.6, "PBE0-D3(BJ)": 263.7, "r²SCAN-D4": 257.8}, {"member": "Mo(N(CH3)2)4 + Si(NH2)4 → Mo(N(CH3)2)3(NH2) + Si(NH2)3(N(CH3)2)", "note": "Its own record has doubts.", "ωB97M-V": 21.0, "PW6B95-D3(BJ)": 22.7, "PBE0-D3(BJ)": 23.8, "r²SCAN-D4": 26.2}, {"member": "MoCl5 + Si(NH2)4 → Mo(NH2)Cl4 + SiCl(NH2)3", "note": "Its own record has doubts.", "ωB97M-V": -68.7, "PW6B95-D3(BJ)": -61.5, "PBE0-D3(BJ)": -65.0, "r²SCAN-D4": -62.4}, {"member": "MoF6 + Si(NH2)4 → Mo(NH2)F5 + SiF(NH2)3", "ωB97M-V": -66.1, "PW6B95-D3(BJ)": -73.8, "PBE0-D3(BJ)": -66.4, "r²SCAN-D4": -58.9}, {"member": "MoH2Cp2 + Si(NH2)4 → MoH(NH2)Cp2 + SiH(NH2)3 (Cp is cyclopentadienyl, C5H5)", "ωB97M-V": 141.7, "PW6B95-D3(BJ)": 134.2, "PBE0-D3(BJ)": 138.9, "r²SCAN-D4": 134.3}, {"member": "MoH2Cp2 + Si(NH2)4 → MoH2(NH2)Cp + Si(NH2)3(cyclo[CHCHCHCHCH]) (Cp is cyclopentadienyl, C5H5)", "note": "Its own record has doubts.", "ωB97M-V": 263.4, "PW6B95-D3(BJ)": 270.5, "PBE0-D3(BJ)": 261.5, "r²SCAN-D4": 250.8}, {"member": "MoO2Br2 + Si(NH2)4 → MoO2(NH2)Br + SiBr(NH2)3", "note": "The pair has a bound form at -110 kJ/mol in ωB97M-V, far under both the free reactants and the products. Unless only a cap holds that, the molecule may stay on the site instead, or react in another way. Its own record has other doubts.", "ωB97M-V": 3.4, "PW6B95-D3(BJ)": 8.9, "PBE0-D3(BJ)": 4.9, "r²SCAN-D4": 8.7}, {"member": "MoOF4 + Si(NH2)4 → MoO(NH2)F3 + SiF(NH2)3", "note": "Its own record has doubts.", "ωB97M-V": -43.0, "PW6B95-D3(BJ)": -50.1, "PBE0-D3(BJ)": -45.2, "r²SCAN-D4": -40.2}, {"member": "Ru(C2H5)Cp(CO)2 + Si(NH2)4 → Ru(C2H5)(NH2)(CO)2 + Si(NH2)3(cyclo[CHCHCHCHCH]) (Cp is cyclopentadienyl, C5H5)", "ωB97M-V": 257.6, "PW6B95-D3(BJ)": 250.3, "PBE0-D3(BJ)": 240.4, "r²SCAN-D4": 233.0}, {"member": "Ru(C2H5)Cp(CO)2 + Si(NH2)4 → Ru(NH2)Cp(CO)2 + Si(NH2)3(CH2CH3) (Cp is cyclopentadienyl, C5H5)", "note": "Its own record has doubts.", "ωB97M-V": 102.9, "PW6B95-D3(BJ)": 101.6, "PBE0-D3(BJ)": 100.0, "r²SCAN-D4": 99.2}, {"member": "Ru(EtCp)(dmpd) + Si(NH2)4 → Ru(EtCp)(NH2) + Si(NH2)3(CH(C(CH2)(CH3))2) (dmpd is 2,4-dimethylpentadienyl, C7H11) (EtCp is ethylcyclopentadienyl, C7H9)", "ωB97M-V": 291.2, "PW6B95-D3(BJ)": 292.3, "PBE0-D3(BJ)": 294.1, "r²SCAN-D4": 298.9}, {"member": "Ru(EtCp)(dmpd) + Si(NH2)4 → Ru(dmpd)(NH2) + Si(NH2)3(cyclo[C(CH2CH3)CHCHCHCH]) (dmpd is 2,4-dimethylpentadienyl, C7H11) (EtCp is ethylcyclopentadienyl, C7H9)", "note": "Its own record has doubts.", "ωB97M-V": 312.5, "PW6B95-D3(BJ)": 307.8, "PBE0-D3(BJ)": 296.6, "r²SCAN-D4": 287.4}, {"member": "Ru(EtCp)2 + Si(NH2)4 → Ru(EtCp)(NH2) + Si(NH2)3(cyclo[C(CH2CH3)CHCHCHCH]) (EtCp is ethylcyclopentadienyl, C7H9)", "ωB97M-V": 362.3, "PW6B95-D3(BJ)": 364.7, "PBE0-D3(BJ)": 355.4, "r²SCAN-D4": 348.6}, {"member": "Ru(cyclo[CHCHCHCHN])(EtCp) + Si(NH2)4 → Ru(EtCp)(NH2) + Si(NH2)3(cyclo[NCHCHCHCH]) (EtCp is ethylcyclopentadienyl, C7H9)", "ωB97M-V": 196.5, "PW6B95-D3(BJ)": 195.0, "PBE0-D3(BJ)": 188.4, "r²SCAN-D4": 181.5}, {"member": "Ru(cyclo[CHCHCHCHN])(EtCp) + Si(NH2)4 → Ru(cyclo[CHCHCHCHN])(NH2) + Si(NH2)3(cyclo[C(CH2CH3)CHCHCHCH]) (EtCp is ethylcyclopentadienyl, C7H9)", "ωB97M-V": 360.0, "PW6B95-D3(BJ)": 362.6, "PBE0-D3(BJ)": 352.9, "r²SCAN-D4": 347.9}, {"member": "Ru(dmpd)2 + Si(NH2)4 → Ru(dmpd)(NH2) + Si(NH2)3(CH(C(CH2)(CH3))2) (dmpd is 2,4-dimethylpentadienyl, C7H11)", "note": "Its own record has doubts.", "ωB97M-V": 250.5, "PW6B95-D3(BJ)": 247.2, "PBE0-D3(BJ)": 243.9, "r²SCAN-D4": 246.9}, {"member": "RuCp2 + Si(NH2)4 → Ru(NH2)Cp + Si(NH2)3(cyclo[CHCHCHCHCH]) (Cp is cyclopentadienyl, C5H5)", "note": "Its own record has doubts.", "ωB97M-V": 347.6, "PW6B95-D3(BJ)": 349.3, "PBE0-D3(BJ)": 340.3, "r²SCAN-D4": 335.2}, {"member": "Si(CH3)2(N(CH3)2)2 + Si(NH2)4 → Si(CH3)2(NH2)(N(CH3)2) + Si(NH2)3(N(CH3)2)", "note": "Its own record has doubts.", "ωB97M-V": 5.7, "PW6B95-D3(BJ)": 5.3, "PBE0-D3(BJ)": 5.6, "r²SCAN-D4": 5.8}, {"member": "Si(CH3)3(N(CH3)2) + Si(NH2)4 → Si(CH3)3(NH2) + Si(NH2)3(N(CH3)2)", "ωB97M-V": 2.8, "PW6B95-D3(BJ)": 1.9, "PBE0-D3(BJ)": 2.2, "r²SCAN-D4": 2.8}, {"member": "Si(CH3)3(NHSi(CH3)3) + Si(NH2)4 → Si(CH3)3(NH2) + Si(CH3)3(NHSi(NH2)3)", "note": "Its own record has doubts.", "ωB97M-V": 1.2, "PW6B95-D3(BJ)": 1.7, "PBE0-D3(BJ)": 1.3, "r²SCAN-D4": 0.7}, {"member": "Si(CH3)3(OCH3) + Si(NH2)4 → Si(CH3)3(NH2) + Si(NH2)3(OCH3)", "note": "Its own record has doubts.", "ωB97M-V": 2.9, "PW6B95-D3(BJ)": 2.8, "PBE0-D3(BJ)": 2.8, "r²SCAN-D4": 3.3}, {"member": "Si(OCH3)3(CH2CH2CH3) + Si(NH2)4 → Si(NH2)(OCH3)2(CH2CH2CH3) + Si(NH2)3(OCH3)", "note": "Its own record has doubts.", "ωB97M-V": 0.7, "PW6B95-D3(BJ)": 1.7, "PBE0-D3(BJ)": 0.3, "r²SCAN-D4": 0.7}, {"member": "SiCl(CH3)3 + Si(NH2)4 → Si(CH3)3(NH2) + SiCl(NH2)3", "ωB97M-V": 15.1, "PW6B95-D3(BJ)": 15.2, "PBE0-D3(BJ)": 15.4, "r²SCAN-D4": 15.5}, {"member": "SiCl3(CH2CH2CH3) + Si(NH2)4 → SiCl2(NH2)(CH2CH2CH3) + SiCl(NH2)3", "note": "Its own record has doubts.", "ωB97M-V": -15.0, "PW6B95-D3(BJ)": -14.6, "PBE0-D3(BJ)": -14.8, "r²SCAN-D4": -14.4}, {"member": "Ti(N(CH3)2)4 + Si(NH2)4 → Ti(N(CH3)2)3(NH2) + Si(NH2)3(N(CH3)2)", "note": "Its own record has doubts.", "ωB97M-V": 12.3, "PW6B95-D3(BJ)": 15.1, "PBE0-D3(BJ)": 15.1, "r²SCAN-D4": 16.4}, {"member": "WCl5 + Si(NH2)4 → W(NH2)Cl4 + SiCl(NH2)3", "note": "Its own record has doubts.", "ωB97M-V": -68.8, "PW6B95-D3(BJ)": -62.8, "PBE0-D3(BJ)": -66.2, "r²SCAN-D4": -63.8}, {"member": "WF6 + Si(NH2)4 → W(NH2)F5 + SiF(NH2)3", "note": "Its own record has doubts.", "ωB97M-V": -46.3, "PW6B95-D3(BJ)": -52.9, "PBE0-D3(BJ)": -47.4, "r²SCAN-D4": -42.8}, {"member": "Zr(N(CH3)2)4 + Si(NH2)4 → Zr(N(CH3)2)3(NH2) + Si(NH2)3(N(CH3)2)", "ωB97M-V": 6.9, "PW6B95-D3(BJ)": 9.8, "PBE0-D3(BJ)": 10.3, "r²SCAN-D4": 10.8}], "agreement": {"margin": 4.0, "all methods": {"on_each_member's_sign": {"agree": 49, "disagree": 0, "too_close_to_tell": 10}, "on_each_pair's_order": {"agree": 1606, "disagree": 13, "too_close_to_tell": 92}}, "PW6B95-D3(BJ) against ωB97M-V": {"on_each_member's_sign": {"agree": 50, "disagree": 0, "too_close_to_tell": 9}, "on_each_pair's_order": {"agree": 1622, "disagree": 2, "too_close_to_tell": 87}, "mean_difference": 1.44, "mean_absolute_difference_as_percent_of_the_mean_size": 3.9, "mean_absolute_difference_in_changes_between_members_as_percent_of_their_mean_size": 4.0}, "PBE0-D3(BJ) against ωB97M-V": {"on_each_member's_sign": {"agree": 49, "disagree": 0, "too_close_to_tell": 10}, "on_each_pair's_order": {"agree": 1624, "disagree": 0, "too_close_to_tell": 87}, "mean_difference": -2.09, "mean_absolute_difference_as_percent_of_the_mean_size": 3.9, "mean_absolute_difference_in_changes_between_members_as_percent_of_their_mean_size": 3.9}, "r²SCAN-D4 against ωB97M-V": {"on_each_member's_sign": {"agree": 50, "disagree": 0, "too_close_to_tell": 9}, "on_each_pair's_order": {"agree": 1620, "disagree": 6, "too_close_to_tell": 85}, "mean_difference": -1.61, "mean_absolute_difference_as_percent_of_the_mean_size": 7.1, "mean_absolute_difference_in_changes_between_members_as_percent_of_their_mean_size": 7.7}}}, {"quantity": "the enthalpy of the fastest path's highest saddle over the free reactants at 298 K, in kJ/mol", "methods_and_checks": ["Single points in def2-TZVPD in PySCF, on ωB97X-D3(BJ) structures (or in a few cases ωB97X-V's) that the learned potential OrbMol-v2 proposed, with harmonic thermal terms. Each is one reaction of free molecules in the gas, which was listed by rule, and the pair may react faster in another way. Against measurements on small molecules, ωB97M-V missed three of our five marks. Its reaction enthalpies are off by 7 kJ/mol on average (8%) in 27 cases with no transition metal, which passed, and by 20 (24%) in 14 with one, which missed. Its 16 rates of abstraction are off threefold on average, which passed. Its 12 other rates are off twentyfold, and their changes between like cases by 106%, which missed. The worst are its only two of transition metals: Ti(NMe2)4 with NH3 is ten million times too slow, for no known reason, and Fe(CO)4 with H2, which changes spin, 20,000 times too fast. Its 20 activation energies are off by 7 kJ/mol (42%), which missed. In that order CCSD(T), which lacks that Ti case, is off by 6%, 16%, elevenfold, eightfold and 21%. Four more cases have no calculated rate. Nearly all the rates are of silanes and germanes, and none is of Mo, W, Ru, Rh or Ir, nor of an exchange between centres, a silylation, an addition to an oxo or a transfer of O. The second reactant is a small molecule that stands for one site of a surface, and its other groups only cap the bonds that would go on into the solid. It's free in the gas, so it lacks the solid's stiffness, crowding and neighbouring sites, and a cap that bends round and binds can set a value or a trend. Each molecule is taken as a monomer, though some dimerise, as many of Al's do. No site's model was checked against a measurement on a surface. So a small difference between two sites may be chance."], "members": [{"member": "Al(CH3)3 + Si(NH2)4 → Al(CH3)2(NH2) + Si(CH3)(NH2)3", "ωB97M-V": 29.2, "PW6B95-D3(BJ)": 23.4, "PBE0-D3(BJ)": 21.8, "r²SCAN-D4": 21.0}, {"member": "Al(CH3CH(CH3)O)(CH3)2 + Si(NH2)4 → Al(CH3)2(NH2) + Si(NH2)3(OCH(CH3)2)", "note": "Its own record has doubts.", "ωB97M-V": -60.0, "PW6B95-D3(BJ)": -64.0, "PBE0-D3(BJ)": -61.7, "r²SCAN-D4": -60.1}, {"member": "Al(CH3CH(CH3)O)(CH3)2 + Si(NH2)4 → Al(CH3CH(CH3)O)(CH3)(NH2) + Si(CH3)(NH2)3", "note": "The highest saddle is also held by another of the model's groups (Al–N 2.07 Å, order 0.52). Unless that is a neighbouring group of the site itself, a surface may not offer it, so the saddle may lie too low.", "ωB97M-V": 27.3, "PW6B95-D3(BJ)": 16.8, "PBE0-D3(BJ)": 21.8, "r²SCAN-D4": 24.7}, {"member": "C6H5NH2 + Si(NH2)4 → NH3 + Si(NH2)3(NHC6H5)", "ωB97M-V": 112.9, "PW6B95-D3(BJ)": 111.9, "PBE0-D3(BJ)": 100.5, "r²SCAN-D4": 100.1}, {"member": "CH3C(O)OH + Si(NH2)4 → NH3 + Si(NH2)3(OC(O)(CH3))", "note": "Its own record has doubts.", "ωB97M-V": -17.7, "PW6B95-D3(BJ)": -16.3, "PBE0-D3(BJ)": -25.4, "r²SCAN-D4": -28.8}, {"member": "CH3CH2OH + Si(NH2)4 → NH3 + Si(NH2)3(OCH2CH3)", "ωB97M-V": 63.2, "PW6B95-D3(BJ)": 63.4, "PBE0-D3(BJ)": 55.8, "r²SCAN-D4": 51.3}, {"member": "CH3CH2SH + Si(NH2)4 → NH3 + Si(NH2)3(SCH2CH3)", "note": "Its own record has doubts.", "ωB97M-V": 79.3, "PW6B95-D3(BJ)": 76.4, "PBE0-D3(BJ)": 66.1, "r²SCAN-D4": 70.7}, {"member": "CoCp(CO)2 + Si(NH2)4 → Co(NH2)(CO)2 + Si(NH2)3(cyclo[CHCHCHCHCH]) (Cp is cyclopentadienyl, C5H5) (Co(NH2)(CO)2 as a triplet)", "note": "The highest saddle is also held by another of the model's groups (Co–N 2.13 Å, order 0.38). Unless that is a neighbouring group of the site itself, a surface may not offer it, so the saddle may lie too low. Its own record has other doubts.", "ωB97M-V": 144.9, "PW6B95-D3(BJ)": 148.5, "PBE0-D3(BJ)": 147.1, "r²SCAN-D4": 196.5}, {"member": "H2O + Si(NH2)4 → NH3 + Si(OH)(NH2)3", "ωB97M-V": 71.2, "PW6B95-D3(BJ)": 71.4, "PBE0-D3(BJ)": 64.7, "r²SCAN-D4": 59.8}, {"member": "HF + Si(NH2)4 → NH3 + SiF(NH2)3", "note": "Its own record has doubts.", "ωB97M-V": -1.1, "PW6B95-D3(BJ)": -1.3, "PBE0-D3(BJ)": -3.9, "r²SCAN-D4": -11.2}, {"member": "HN(CH3)2 + Si(NH2)4 → NH3 + Si(NH2)3(N(CH3)2)", "note": "Its own record has doubts.", "ωB97M-V": 101.4, "PW6B95-D3(BJ)": 103.3, "PBE0-D3(BJ)": 90.8, "r²SCAN-D4": 90.1}, {"member": "Hf(CH3)2Cp2 + Si(NH2)4 → Hf(CH3)(NH2)Cp2 + Si(CH3)(NH2)3 (Cp is cyclopentadienyl, C5H5)", "note": "The highest saddle is also held by another of the model's groups (Hf–N 2.66 Å, order 0.30). Unless that is a neighbouring group of the site itself, a surface may not offer it, so the saddle may lie too low.", "ωB97M-V": 84.2, "PW6B95-D3(BJ)": 64.0, "PBE0-D3(BJ)": 88.7, "r²SCAN-D4": 94.4}, {"member": "Hf(CH3)2Cp2 + Si(NH2)4 → Hf(CH3)2(NH2)Cp + Si(NH2)3(cyclo[CHCHCHCHCH]) (Cp is cyclopentadienyl, C5H5)", "note": "The highest saddle is also held by another of the model's groups (Hf–N 2.35 Å, order 0.44). Unless that is a neighbouring group of the site itself, a surface may not offer it, so the saddle may lie too low. Its own record has other doubts.", "ωB97M-V": 136.5, "PW6B95-D3(BJ)": 130.6, "PBE0-D3(BJ)": 127.6, "r²SCAN-D4": 130.3}, {"member": "Hf(CH3O)(MeCp)2(CH3) + Si(NH2)4 → Hf(CH3O)(MeCp)(CH3)(NH2) + Si(NH2)3(cyclo[C(CH3)CHCHCHCH]) (MeCp is methylcyclopentadienyl, C6H7)", "note": "The highest saddle is also held by another of the model's groups (Hf–N 2.41 Å, order 0.47). Unless that is a neighbouring group of the site itself, a surface may not offer it, so the saddle may lie too low.", "ωB97M-V": 119.8, "PW6B95-D3(BJ)": 114.0, "PBE0-D3(BJ)": 111.9, "r²SCAN-D4": 115.4}, {"member": "Hf(CH3O)(MeCp)2(CH3) + Si(NH2)4 → Hf(CH3O)(MeCp)2(NH2) + Si(CH3)(NH2)3 (MeCp is methylcyclopentadienyl, C6H7)", "note": "The highest saddle is also held by another of the model's groups (Hf–N 2.62 Å, order 0.33). Unless that is a neighbouring group of the site itself, a surface may not offer it, so the saddle may lie too low. Its own record has other doubts.", "ωB97M-V": 96.7, "PW6B95-D3(BJ)": 78.1, "PBE0-D3(BJ)": 100.5, "r²SCAN-D4": 103.1}, {"member": "Hf(CH3O)(MeCp)2(CH3) + Si(NH2)4 → Hf(MeCp)2(CH3)(NH2) + Si(NH2)3(OCH3) (MeCp is methylcyclopentadienyl, C6H7)", "ωB97M-V": 32.2, "PW6B95-D3(BJ)": 31.1, "PBE0-D3(BJ)": 40.1, "r²SCAN-D4": 44.3}, {"member": "Hf(CH3O)3Cp + Si(NH2)4 → Hf(CH3O)2(NH2)Cp + Si(NH2)3(OCH3) (Cp is cyclopentadienyl, C5H5)", "note": "The highest saddle is also held by another of the model's groups (Hf–N 2.41 Å, order 0.35). Unless that is a neighbouring group of the site itself, a surface may not offer it, so the saddle may lie too low. Its own record has other doubts.", "ωB97M-V": -24.5, "PW6B95-D3(BJ)": -20.1, "PBE0-D3(BJ)": -7.7, "r²SCAN-D4": -11.6}, {"member": "Hf(CH3O)3Cp + Si(NH2)4 → Hf(CH3O)3(NH2) + Si(NH2)3(cyclo[CHCHCHCHCH]) (Cp is cyclopentadienyl, C5H5)", "note": "The highest saddle is also held by another of the model's groups (Hf–N 2.39 Å, order 0.38). Unless that is a neighbouring group of the site itself, a surface may not offer it, so the saddle may lie too low.", "ωB97M-V": 84.0, "PW6B95-D3(BJ)": 93.5, "PBE0-D3(BJ)": 85.9, "r²SCAN-D4": 87.7}, {"member": "Hf(MeCp)2(CH3)2 + Si(NH2)4 → Hf(MeCp)(CH3)2(NH2) + Si(NH2)3(cyclo[C(CH3)CHCHCHCH]) (MeCp is methylcyclopentadienyl, C6H7)", "note": "The highest saddle is also held by another of the model's groups (Hf–N 2.37 Å, order 0.50). Unless that is a neighbouring group of the site itself, a surface may not offer it, so the saddle may lie too low.", "ωB97M-V": 174.2, "PW6B95-D3(BJ)": 166.9, "PBE0-D3(BJ)": 164.2, "r²SCAN-D4": 165.9}, {"member": "Hf(MeCp)2(CH3)2 + Si(NH2)4 → Hf(MeCp)2(CH3)(NH2) + Si(CH3)(NH2)3 (MeCp is methylcyclopentadienyl, C6H7)", "note": "The highest saddle is also held by another of the model's groups (Hf–N 2.68 Å, order 0.30). Unless that is a neighbouring group of the site itself, a surface may not offer it, so the saddle may lie too low. Its own record has other doubts.", "ωB97M-V": 84.7, "PW6B95-D3(BJ)": 63.9, "PBE0-D3(BJ)": 88.5, "r²SCAN-D4": 94.9}, {"member": "Hf(N(CH3)2)3Cp + Si(NH2)4 → Hf(N(CH3)2)3(NH2) + Si(NH2)3(cyclo[CHCHCHCHCH]) (Cp is cyclopentadienyl, C5H5)", "note": "The highest saddle is also held by another of the model's groups (Hf–N 2.38 Å, order 0.47). Unless that is a neighbouring group of the site itself, a surface may not offer it, so the saddle may lie too low.", "ωB97M-V": 78.2, "PW6B95-D3(BJ)": 72.4, "PBE0-D3(BJ)": 69.6, "r²SCAN-D4": 72.6}, {"member": "HfCl4 + Si(NH2)4 → Hf(NH2)Cl3 + SiCl(NH2)3", "note": "The highest saddle is also held by another of the model's groups (Hf–N 2.30 Å, order 0.52). Unless that is a neighbouring group of the site itself, a surface may not offer it, so the saddle may lie too low. Its own record has other doubts.", "ωB97M-V": -27.7, "PW6B95-D3(BJ)": -30.5, "PBE0-D3(BJ)": -29.3, "r²SCAN-D4": -19.4}, {"member": "HfCp2Cl2 + Si(NH2)4 → Hf(NH2)Cp2Cl + SiCl(NH2)3 (Cp is cyclopentadienyl, C5H5)", "note": "Its own record has doubts.", "ωB97M-V": 79.5, "PW6B95-D3(BJ)": 79.8, "PBE0-D3(BJ)": 83.1, "r²SCAN-D4": 87.1}, {"member": "HfCp2Cl2 + Si(NH2)4 → Hf(NH2)CpCl2 + Si(NH2)3(cyclo[CHCHCHCHCH]) (Cp is cyclopentadienyl, C5H5)", "note": "The highest saddle is also held by another of the model's groups (Hf–N 2.32 Å, order 0.56). Unless that is a neighbouring group of the site itself, a surface may not offer it, so the saddle may lie too low.", "ωB97M-V": 110.6, "PW6B95-D3(BJ)": 105.1, "PBE0-D3(BJ)": 102.7, "r²SCAN-D4": 107.1}, {"member": "HfCpCl3 + Si(NH2)4 → Hf(NH2)Cl3 + Si(NH2)3(cyclo[CHCHCHCHCH]) (Cp is cyclopentadienyl, C5H5)", "note": "The highest saddle is also held by another of the model's groups (Hf–N 2.34 Å, order 0.48). Unless that is a neighbouring group of the site itself, a surface may not offer it, so the saddle may lie too low.", "ωB97M-V": 84.4, "PW6B95-D3(BJ)": 81.5, "PBE0-D3(BJ)": 77.4, "r²SCAN-D4": 79.6}, {"member": "HfI4 + Si(NH2)4 → Hf(NH2)I3 + SiI(NH2)3", "note": "The highest saddle is also held by another of the model's groups (Hf–N 2.29 Å, order 0.56; I–H 2.51 Å, order 0.17; I–H 2.49 Å, order 0.17). Unless that is a neighbouring group of the site itself, a surface may not offer it, so the saddle may lie too low. Its own record has other doubts.", "ωB97M-V": -54.1, "PW6B95-D3(BJ)": -51.9, "PBE0-D3(BJ)": -58.0, "r²SCAN-D4": -42.9}, {"member": "Mo(MeCp)(CO)2(NO) + Si(NH2)4 → Mo(NH2)(CO)2(NO) + Si(NH2)3(cyclo[C(CH3)CHCHCHCH]) (MeCp is methylcyclopentadienyl, C6H7)", "note": "The highest saddle is also held by another of the model's groups (Mo–N 2.26 Å, order 0.45). Unless that is a neighbouring group of the site itself, a surface may not offer it, so the saddle may lie too low.", "ωB97M-V": 154.7, "PW6B95-D3(BJ)": 151.1, "PBE0-D3(BJ)": 144.8, "r²SCAN-D4": 144.9}, {"member": "MoCl5 + Si(NH2)4 → Mo(NH2)Cl4 + SiCl(NH2)3", "note": "Its own record has doubts.", "ωB97M-V": -7.1, "PW6B95-D3(BJ)": -7.4, "PBE0-D3(BJ)": -7.0, "r²SCAN-D4": 1.0}, {"member": "MoF6 + Si(NH2)4 → Mo(NH2)F5 + SiF(NH2)3", "ωB97M-V": 13.5, "PW6B95-D3(BJ)": 8.7, "PBE0-D3(BJ)": 18.8, "r²SCAN-D4": 14.3}, {"member": "MoH2Cp2 + Si(NH2)4 → MoH(NH2)Cp2 + SiH(NH2)3 (Cp is cyclopentadienyl, C5H5)", "ωB97M-V": 225.4, "PW6B95-D3(BJ)": 213.4, "PBE0-D3(BJ)": 212.4, "r²SCAN-D4": 206.9}, {"member": "MoH2Cp2 + Si(NH2)4 → MoH2(NH2)Cp + Si(NH2)3(cyclo[CHCHCHCHCH]) (Cp is cyclopentadienyl, C5H5)", "note": "The highest saddle is also held by another of the model's groups (Mo–N 2.21 Å, order 0.55). Unless that is a neighbouring group of the site itself, a surface may not offer it, so the saddle may lie too low. Its own record has other doubts.", "ωB97M-V": 243.9, "PW6B95-D3(BJ)": 241.8, "PBE0-D3(BJ)": 234.7, "r²SCAN-D4": 233.7}, {"member": "MoO2Br2 + Si(NH2)4 → MoO2(NH2)Br + SiBr(NH2)3", "note": "The highest saddle is also held by another of the model's groups (Mo–N 2.33 Å, order 0.42). Unless that is a neighbouring group of the site itself, a surface may not offer it, so the saddle may lie too low. Its own record has other doubts.", "ωB97M-V": -9.8, "PW6B95-D3(BJ)": -11.6, "PBE0-D3(BJ)": -11.6, "r²SCAN-D4": -0.9}, {"member": "MoOF4 + Si(NH2)4 → MoO(NH2)F3 + SiF(NH2)3", "note": "Its own record has doubts.", "ωB97M-V": -12.0, "PW6B95-D3(BJ)": -12.9, "PBE0-D3(BJ)": -5.2, "r²SCAN-D4": -6.4}, {"member": "Ru(C2H5)Cp(CO)2 + Si(NH2)4 → Ru(C2H5)(NH2)(CO)2 + Si(NH2)3(cyclo[CHCHCHCHCH]) (Cp is cyclopentadienyl, C5H5)", "note": "The highest saddle is also held by another of the model's groups (Ru–N 2.25 Å, order 0.36). Unless that is a neighbouring group of the site itself, a surface may not offer it, so the saddle may lie too low.", "ωB97M-V": 146.5, "PW6B95-D3(BJ)": 153.0, "PBE0-D3(BJ)": 142.3, "r²SCAN-D4": 134.5}, {"member": "Ru(C2H5)Cp(CO)2 + Si(NH2)4 → Ru(NH2)Cp(CO)2 + Si(NH2)3(CH2CH3) (Cp is cyclopentadienyl, C5H5)", "note": "The highest saddle is also held by another of the model's groups (Ru–N 2.19 Å, order 0.46). Unless that is a neighbouring group of the site itself, a surface may not offer it, so the saddle may lie too low. Its own record has other doubts.", "ωB97M-V": 217.1, "PW6B95-D3(BJ)": 207.9, "PBE0-D3(BJ)": 206.6, "r²SCAN-D4": 204.8}, {"member": "Ru(EtCp)(dmpd) + Si(NH2)4 → Ru(EtCp)(NH2) + Si(NH2)3(CH(C(CH2)(CH3))2) (dmpd is 2,4-dimethylpentadienyl, C7H11) (EtCp is ethylcyclopentadienyl, C7H9)", "note": "The highest saddle is also held by another of the model's groups (Ru–N 2.15 Å, order 0.46). Unless that is a neighbouring group of the site itself, a surface may not offer it, so the saddle may lie too low.", "ωB97M-V": 204.5, "PW6B95-D3(BJ)": 203.2, "PBE0-D3(BJ)": 208.1, "r²SCAN-D4": 220.5}, {"member": "Ru(EtCp)(dmpd) + Si(NH2)4 → Ru(dmpd)(NH2) + Si(NH2)3(cyclo[C(CH2CH3)CHCHCHCH]) (dmpd is 2,4-dimethylpentadienyl, C7H11) (EtCp is ethylcyclopentadienyl, C7H9)", "note": "The highest saddle is also held by another of the model's groups (Ru–N 2.18 Å, order 0.40). Unless that is a neighbouring group of the site itself, a surface may not offer it, so the saddle may lie too low. Its own record has other doubts.", "ωB97M-V": 220.3, "PW6B95-D3(BJ)": 225.4, "PBE0-D3(BJ)": 213.5, "r²SCAN-D4": 200.8}, {"member": "Ru(cyclo[CHCHCHCHN])(EtCp) + Si(NH2)4 → Ru(cyclo[CHCHCHCHN])(NH2) + Si(NH2)3(cyclo[C(CH2CH3)CHCHCHCH]) (EtCp is ethylcyclopentadienyl, C7H9)", "ωB97M-V": 271.5, "PW6B95-D3(BJ)": 270.4, "PBE0-D3(BJ)": 259.4, "r²SCAN-D4": 246.1}, {"member": "Ru(dmpd)2 + Si(NH2)4 → Ru(dmpd)(NH2) + Si(NH2)3(CH(C(CH2)(CH3))2) (dmpd is 2,4-dimethylpentadienyl, C7H11)", "note": "The highest saddle is also held by another of the model's groups (Ru–N 2.17 Å, order 0.40). Unless that is a neighbouring group of the site itself, a surface may not offer it, so the saddle may lie too low. Its own record has other doubts.", "ωB97M-V": 174.3, "PW6B95-D3(BJ)": 173.9, "PBE0-D3(BJ)": 176.2, "r²SCAN-D4": 188.3}, {"member": "Si(CH3)2(N(CH3)2)2 + Si(NH2)4 → Si(CH3)2(NH2)(N(CH3)2) + Si(NH2)3(N(CH3)2)", "note": "Its own record has doubts.", "ωB97M-V": 108.1, "PW6B95-D3(BJ)": 107.3, "PBE0-D3(BJ)": 114.6, "r²SCAN-D4": 114.1}, {"member": "Si(CH3)3(N(CH3)2) + Si(NH2)4 → Si(CH3)3(NH2) + Si(NH2)3(N(CH3)2)", "ωB97M-V": 105.5, "PW6B95-D3(BJ)": 106.2, "PBE0-D3(BJ)": 108.9, "r²SCAN-D4": 109.5}, {"member": "Si(CH3)3(NHSi(CH3)3) + Si(NH2)4 → Si(CH3)3(NH2) + Si(CH3)3(NHSi(NH2)3)", "note": "Its own record has doubts.", "ωB97M-V": 115.4, "PW6B95-D3(BJ)": 110.0, "PBE0-D3(BJ)": 113.8, "r²SCAN-D4": 121.9}, {"member": "Si(CH3)3(OCH3) + Si(NH2)4 → Si(CH3)3(NH2) + Si(NH2)3(OCH3)", "note": "Its own record has doubts.", "ωB97M-V": 78.2, "PW6B95-D3(BJ)": 75.6, "PBE0-D3(BJ)": 77.7, "r²SCAN-D4": 79.8}, {"member": "Si(OCH3)3(CH2CH2CH3) + Si(NH2)4 → Si(NH2)(OCH3)2(CH2CH2CH3) + Si(NH2)3(OCH3)", "note": "Its own record has doubts.", "ωB97M-V": 67.6, "PW6B95-D3(BJ)": 66.7, "PBE0-D3(BJ)": 67.8, "r²SCAN-D4": 69.1}, {"member": "SiCl(CH3)3 + Si(NH2)4 → Si(CH3)3(NH2) + SiCl(NH2)3", "ωB97M-V": 71.4, "PW6B95-D3(BJ)": 70.9, "PBE0-D3(BJ)": 69.7, "r²SCAN-D4": 73.4}, {"member": "WCl5 + Si(NH2)4 → W(NH2)Cl4 + SiCl(NH2)3", "note": "The highest saddle is also held by another of the model's groups (W–N 2.20 Å, order 0.62). Unless that is a neighbouring group of the site itself, a surface may not offer it, so the saddle may lie too low. Its own record has other doubts.", "ωB97M-V": -29.4, "PW6B95-D3(BJ)": -31.1, "PBE0-D3(BJ)": -27.0, "r²SCAN-D4": -18.6}, {"member": "WF6 + Si(NH2)4 → W(NH2)F5 + SiF(NH2)3", "note": "Its own record has doubts.", "ωB97M-V": 30.2, "PW6B95-D3(BJ)": 25.8, "PBE0-D3(BJ)": 34.7, "r²SCAN-D4": 30.2}], "agreement": {"margin": 4.0, "all methods": {"on_each_member's_sign": {"agree": 44, "disagree": 0, "too_close_to_tell": 3}, "on_each_pair's_order": {"agree": 976, "disagree": 42, "too_close_to_tell": 63}}, "PW6B95-D3(BJ) against ωB97M-V": {"on_each_member's_sign": {"agree": 46, "disagree": 0, "too_close_to_tell": 1}, "on_each_pair's_order": {"agree": 1012, "disagree": 14, "too_close_to_tell": 55}, "mean_difference": -2.96, "mean_absolute_difference_as_percent_of_the_mean_size": 4.7, "mean_absolute_difference_in_changes_between_members_as_percent_of_their_mean_size": 6.8}, "PBE0-D3(BJ) against ωB97M-V": {"on_each_member's_sign": {"agree": 46, "disagree": 0, "too_close_to_tell": 1}, "on_each_pair's_order": {"agree": 1013, "disagree": 6, "too_close_to_tell": 62}, "mean_difference": -2.62, "mean_absolute_difference_as_percent_of_the_mean_size": 6.3, "mean_absolute_difference_in_changes_between_members_as_percent_of_their_mean_size": 8.2}, "r²SCAN-D4 against ωB97M-V": {"on_each_member's_sign": {"agree": 44, "disagree": 0, "too_close_to_tell": 3}, "on_each_pair's_order": {"agree": 1017, "disagree": 19, "too_close_to_tell": 45}, "mean_difference": -0.183, "mean_absolute_difference_as_percent_of_the_mean_size": 10.0, "mean_absolute_difference_in_changes_between_members_as_percent_of_their_mean_size": 14.4}}}]}